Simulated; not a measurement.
{"reaction": "Ir(EtCp)(CO) + H2 → IrH2(EtCp)(CO)", "what": "Oxidative addition in the gas: the metal inserts into the H–H bond of H2.", "abbreviations": {"EtCp": "ethylcyclopentadienyl, C7H9"}, "about": "One reaction of two uncharged molecules in the gas. The first is a precursor for atomic layer or chemical vapour deposition, a fragment of one or the product of its earlier exchanges, and the other a co-reactant, etchant, by-product or radical that it may meet. Such reactions run where doses overlap, and are only analogues of those on a surface. The reaction was listed by rule, so the same pair may react faster in another way, and its molecules may never have been made. Each is taken as a monomer, though some, such as BH3 and many of Al's, dimerise. Formulas show which atoms are joined, and no multiple bonds.", "method": {"program": "PySCF 2.15.1, in Gaussian basis sets with density fitting. Elements beyond Kr have scalar-relativistic core potentials, and lighter ones no relativity.", "search": "The learned potential OrbMol-v2 searched each molecule's shapes, conformers and spins. It sought the path from random guesses with the bonds half made, and by drawing the free molecules together, and followed each saddle down on both sides. Isomers of one complex are taken to interconvert freely.", "structures": "The lowest few forms of each molecule and the lowest path's saddles were relaxed in ωB97X-D3(BJ), in def2-TZVP with def2-SVP on C and H. So were that path's intermediates, and the reactants' complex and the deepest one where the potential binds them by over 34 kJ/mol, in one whole spin. That functional also gave the harmonic vibrations (by finite differences), the dipoles, the Mayer bond orders and the Hirshfeld charges, whose free atoms are spherical, spin-restricted Hartree–Fock ones.", "energies": "Single points on those structures in def2-TZVPD, with no counterpoise correction. ωB97M-V is the main method, and each molecule has the spin that is lowest in it. Open shells are unrestricted, and so is a singlet saddle, pair's complex or molecule with a partly filled d shell, where ωB97X-D3(BJ) finds that lower. Those states were tested for stability only in that functional, from which the others start. The d⁰ molecules of Cr, Ru and Os were tested too, unless a doubt says otherwise, but are taken as open shells only where all four functionals prefer that by 8 kJ/mol or more, since exact exchange favours it. Other singlet molecules are restricted and untested. r²SCAN has no exact exchange, and usually puts barriers too low. Spin–orbit coupling is left out, but for the levels of free O, OH and halogen atoms, which are from separate first-order PBE0 runs in our DFT code.", "thermal_terms": "Ideal gases at 1 bar, of rigid rotors with unscaled harmonic vibrations, each in one conformer. The entropy of modes under about 100 cm⁻¹ is damped by Grimme's formula. All the methods share these terms.", "rates": "Transition-state theory from the free reactants over each saddle, with Eckart's tunnelling. That is in series with their meeting, as hard spheres 5 Å across, and with the products' parting, by detailed balance with such a meeting (or for a single product, with its falling apart at kT/h). They're forward rates, in the limit of high pressure, with any complex in a steady state. An error of 10 kJ/mol changes one eightfold at 300 °C. The shared entropies' error can be tenfold too, and isn't in the spread."}, "known_errors": ["Against measurements on small molecules, ωB97M-V missed three of our five marks. Its reaction enthalpies are off by 7 kJ/mol on average (8%) in 27 cases with no transition metal, which passed, and by 20 (24%) in 14 with one, which missed. Its 16 rates of abstraction are off threefold on average, which passed. Its 12 other rates are off twentyfold, and their changes between like cases by 106%, which missed. The worst are its only two of transition metals: Ti(NMe2)4 with NH3 is ten million times too slow, for no known reason, and Fe(CO)4 with H2, which changes spin, 20,000 times too fast. Its 20 activation energies are off by 7 kJ/mol (42%), which missed. In that order CCSD(T), which lacks that Ti case, is off by 6%, 16%, elevenfold, eightfold and 21%. Four more cases have no calculated rate. Nearly all the rates are of silanes and germanes, and none is of Mo, W, Ru, Rh or Ir, nor of an exchange between centres, a silylation, an addition to an oxo or a transfer of O.", "In 47 random cases with a rate, most of them small, a separate search from other random starts gave one over ten times higher in 1 (2%), by 300,000 times, and over ten times lower in 2.", "DFT refines only the potential's lowest saddle for a stage, unless that fails. "], "molecules": {"Ir(EtCp)(CO)": {"spin": "triplet", "other_spins_over_it_kJ_mol": {"singlet, as one determinant that mixes spins (⟨S²⟩ is 0.46 in ωB97M-V), so the pure spin's gap can be twice this": {"ωB97M-V": 6.8, "PW6B95-D3(BJ)": 3.1, "PBE0-D3(BJ)": 6.2, "r²SCAN-D4": 9.1}}, "charges_e": ["Ir +0.02"], "dipole_D": 3.22, "symmetry_number": 1}, "H2": {"spin": "singlet", "reacting_bonds": ["H–H 0.76 Å, order 1.00"], "dipole_D": 0.0, "symmetry_number": 2}, "IrH2(EtCp)(CO)": {"spin": "singlet", "reacting_bonds": ["Ir–H 1.58 Å, order 0.88"], "charges_e": ["Ir +0.06"], "dipole_D": 3.47, "symmetry_number": 1}}, "the_parted_bond_in_the_product": "H–H 1.98 Å, order 0.03", "reaction_enthalpy_at_298_K_kJ_mol": {"ωB97M-V": -249.2, "PW6B95-D3(BJ)": -236.0, "PBE0-D3(BJ)": -246.5, "r²SCAN-D4": -238.2, "range": "13.2 kJ/mol, 5% of their mean size", "signs": "agree"}, "of_which_zero_point_kJ_mol": 21.5, "reaction_entropy_at_298_K_J_mol_K": -139.4, "ωB97M-V_reaction_free_energy_at_1_bar_kJ_mol": {"100 °C": -197.1, "200 °C": -182.8, "300 °C": -168.3, "400 °C": -153.7}, "paths": [{"whole_spin": "singlet", "tries": 76, "path": "The lowest found. A lower one may exist.", "stages": [{"no_barrier": "On the potential the free reactants can fall together into the product with no barrier. ωB97X-D3(BJ) single points at 24 places on that approach, from +16 to -273 kJ/mol over those molecules in their lowest spins, show none over 4 kJ/mol, though one between two of them wouldn't show, and that functional and basis tend to bind more than ωB97M-V does."}]}, {"whole_spin": "triplet", "tries": 208, "path": "The lowest found. A lower one may exist.", "stages": [{"saddle_between": "the reactants' complex and the product, by descents in DFT", "imaginary_mode_cm-1": "539i", "enthalpy_over_the_free_reactants_at_298_K_kJ_mol": {"ωB97M-V": 48.4, "PW6B95-D3(BJ)": 54.3, "PBE0-D3(BJ)": 41.6, "r²SCAN-D4": 39.9, "range": "14.4 kJ/mol, 31% of their mean size", "signs": "agree"}, "of_which_zero_point_kJ_mol": 1.9, "entropy_at_298_K_J_mol_K": -107.4, "parting": ["H–H 1.03 Å, order 0.43"], "forming": ["Ir–H 1.70 Å, order 0.52", "Ir–H 1.65 Å, order 0.55"], "charge_on_the_first_reactants_atoms_e": -0.01, "spin_on_them": 1.88, "structure_Å": "Ir 0.00 0.00 0.00; C 3.48 -1.45 0.71; H 3.01 -1.46 -0.28; H 3.13 -2.34 1.25; H 4.57 -1.54 0.58; C 3.12 -0.16 1.46; H 3.65 -0.15 2.43; H 3.49 0.71 0.90; C 1.65 0.01 1.72; C 0.76 -0.96 2.30; H 0.99 -2.02 2.45; C -0.52 -0.37 2.41; H -1.43 -0.87 2.75; C -0.42 1.01 2.03; H -1.21 1.76 2.11; C 0.94 1.26 1.67; H 1.37 2.22 1.39; C -0.02 -1.70 -0.88; O -0.03 -2.62 -1.56; H 0.03 1.44 -0.92; H 0.65 0.73 -1.33"}]}], "rates": {"whole_spin": "singlet", "no_saddle": "The methods enter only by the reaction's free energy, so their agreement says nothing of the rate's error.", "°C": [100, 200, 300, 400], "log10_rate_constant_cm3_per_molecule_and_s": {"hard spheres": [-8.8, -8.8, -8.7, -8.7]}, "ωB97M-V_log10_chance_per_collision": [0.0, 0.0, 0.0, 0.0], "ωB97M-V_limited_at_300_°C_by": "the reactants' meeting, so this is only a ceiling, and the need to line up can make the real rate far lower"}, "doubts": ["A single product has to lose its energy in collisions, so at a reactor's low pressure the rate can be far lower, or the product may fall apart in another way.", "An open 5d shell has strong spin–orbit coupling, which is left out, and can move these energies by tens of kJ/mol.", "Some of these results are doubtful; see the notes after them."], "notes_on_the_results": {"doubts": ["The rate is the singlet path's, which the reactants in their lowest spins can reach only by a change of spin. That crossing wasn't calculated, and can make it far slower.", "The triplet path, which the reactants enter with no crossing, gives a log10 rate constant of -16.2 at 300 °C in ωB97M-V, which is what would remain if they never crossed on the way in."]}, "run_times": ["search over shapes, conformers and spins, with the learned potential OrbMol-v2, 3 runs (2 to 21 atoms): 12 to 257 s each on 4 vCPUs (AMD EPYC, Intel Xeon).", "ωB97X-D3(BJ) relaxations and vibrations, and single points in four functionals, in PySCF (19 atoms): 2,675 s on 16 vCPUs (AMD EPYC).", "ωB97X-D3(BJ) relaxations and vibrations, and single points in four functionals, in PySCF (2 atoms): 8 s on 4 vCPUs (AMD EPYC).", "ωB97X-D3(BJ) relaxations and vibrations, and single points in four functionals, in PySCF (21 atoms): 3,291 s on 8 vCPUs (Intel Xeon).", "search for a reaction's path, with the learned potential OrbMol-v2, 3 runs (21 atoms): 467 to 1,046 s each on 16 vCPUs (AMD EPYC, Intel Xeon).", "ωB97X-D3(BJ) single points along a path, in PySCF (21 atoms): 1,203 s on 8 vCPUs (Intel Xeon).", "ωB97X-D3(BJ) saddle search and vibrations, and single points in four functionals, in PySCF (21 atoms): 7,209 s on 8 vCPUs (Intel Xeon)."]}